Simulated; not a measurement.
{"material": "Fddd SrN₆(011) on F-43m NbFeSb(110)", "family": "junctions of semiconductors and insulators", "design": {"substrate": "NbFeSb", "film": "SrN6", "fit": 1}, "method": "One abrupt interface between two stoichiometric slabs in vacuum, at 0 K, with the film strained to the substrate. Indices are on the axes of each space group's standard setting. Each crystal was relaxed beforehand in r²SCAN+rVV10 in VASP. The learned potential PET-MAD ranked its faces and endings, and with D3 chose the arrangement, and but for magnetic metals and some other magnets set the film's thinning and inner displacements and each slab's far face, which DFT holds as they are. r²SCAN+rVV10 in our DFT code (PAW, 480 eV, dipole correction) relaxed up to 6 Å on each side of the interface, and the same atoms of each slab alone, for up to three pairs of endings. The values are those of the pair with the highest work of separation less the cost of its two cuts, which is the potential's less what the bare slabs gain in DFT. Band edges are those of the unstrained bulk crystals in HSE06, plus any spin–orbit shift from r²SCAN in VASP, lined up by the atoms' potentials in each slab's middle, and followed to the interface along any field there.", "check_against_measurements": {"summary": "The valence offsets were compared with published measurements on 103 pairs, whatever face was measured, and the conduction offsets on 40, many of them derived from measured gaps. They were 0.91 and 0.93 eV off (root mean square). Half of the valence offsets were within 0.38 eV, but 19 missed by over 1 eV, and the worst by 3.9 eV. Sorted afterwards, those with a face that is said to be made neutral by a partly filled plane, or with a warning of a field, did no better than predicting no change, and those with a gap of over 6 eV were about 1.2 eV off. The work and the dipole are unchecked. About a fifth of the library was added after this comparison: most of its magnets, ordered alloys and semimetals, every crystal of over 24 atoms, and those with Pr, Nd or a noble gas.", "properties": {"valence offset": {"bar": "missed, with a mean error in a change of 0.92 eV, against a bar of 0.35 and 1.76 for predicting no change", "least_change_taken_as_resolved": "0.95 eV"}, "conduction offset": {"bar": "missed, with a mean error in a change of 0.70 eV, against a bar of 0.35 and 1.42 for predicting no change", "least_change_taken_as_resolved": "0.95 eV"}}}, "known_limit": "Our DFT code often warns that a k-mesh, which is shifted off Γ, lacks the crystal's symmetry. For 107 bulk crystals with that warning, the HSE06 gaps were within 0.1 eV of VASP's. Its effect on the slabs is untested.", "warnings": ["Nothing tests how far the two crystals would react in time, or whether this interface could be grown. Other faces, endings or oxygen contents can give very different values."], "caution": "Some of these results are doubtful; see the notes after them.", "substrate": {"formula": "NbFeSb", "space_group": "F-43m", "lattice_lengths_A": [5.91, 5.91, 5.91], "face": "(110)", "cells_in_the_ending": 1, "outer_planes_before_relaxing": "NbFeSb, NbFeSb at 2.1 Å", "on_the_relaxed_bare_face": "each element's outermost atom lies at a depth of 0.0 Å for Sb, 0.3 Å for Nb and 0.3 Å for Fe", "hse06_gap_eV": 1.26, "r2scan_rvv10_gap_without_spin_orbit_coupling_eV": 0.75, "spin_orbit_coupling_included": true, "bare_ionisation_energy_eV": 4.71, "bare_electron_affinity_eV": 3.45}, "film": {"formula": "SrN6", "space_group": "Fddd", "lattice_lengths_A": [6.105, 11.567, 11.611], "face": "(011)", "cells_in_the_ending": 1, "outer_planes_before_relaxing": "N₂, N₂ at 0.5 Å, N₂ at 1.1 Å, Sr₂ at 1.6 Å", "on_the_relaxed_bare_face": "each element's outermost atom lies at a depth of 0.0 Å for N and 1.7 Å for Sr", "note": "The lattice lengths are the unstrained crystal's, and the bare levels the strained film's.", "hse06_gap_eV": 4.91, "r2scan_rvv10_gap_without_spin_orbit_coupling_eV": 4.04, "spin_orbit_coupling_included": true, "bare_ionisation_energy_eV": 6.86, "bare_electron_affinity_eV": 1.95}, "fit": "1 cell of SrN₆(011) on 2 of NbFeSb(110), with [100] along [001], in 49.4 Å² and 136 atoms; the film is strained by +2.0% and −3.2% in the plane and +1.7% along its normal", "values": {"valence_offset_eV": -2.24, "conduction_offset_eV": 1.42, "work_of_separation_J_per_m2": 2.56, "shortest_distance_across_A": 1.72, "interface_dipole_eV": -0.09, "alignment": "straddling (type I), with the lower conduction edge in NbFeSb and the higher valence edge in NbFeSb"}, "standard_errors": {}, "definitions": {"valence_offset_eV": "The film's valence edge less the substrate's.", "conduction_offset_eV": "The film's conduction edge less the substrate's.", "work_of_separation_J_per_m2": "The energy to part the interface into two relaxed slabs, with the film still strained.", "shortest_distance_across_A": "The shortest distance between an atom of the substrate and one of the film.", "interface_dipole_eV": "How far joining raises the film's levels against the substrate's, from where a common vacuum level puts them."}, "search": ["the learned potential PET-MAD, with D3's dispersion, relaxed 32 placings, and has a work of separation of 2.10 J/m² for this one", "NbFeSb ends, before relaxing and in one cell of its face, in NbFeSb, NbFeSb at 2.1 Å", "SrN₆ ends, before relaxing and in one cell of its face, in N₂, N₂ at 0.5 Å, N₂ at 1.1 Å, Sr₂ at 1.6 Å"], "other_endings": [], "bonding": "shortest distance across 1.72 Å (N–Fe, the film's atom first); contacts within 1.17 times their covalent radii and 0.7 Å of both atoms' shortest: N–Fe 6.1 per nm² at 1.72–2.01 Å, N–Nb 8.1 per nm² at 1.89–2.05 Å, Sr–Sb 4.0 per nm² at 3.49–3.80 Å", "structure": {"cell_A": [[0.0, 5.91, 0.0], [-8.358, 0.0, 0.0], [0.0, 0.0, 56.0]], "symbols": "Nb Fe Sb Nb Fe Sb Nb Fe Sb Nb Fe Sb Nb Fe Sb Nb Fe Sb Nb Fe Sb Nb Fe Sb Nb Fe Sb Nb Fe Sb Nb Fe Sb Nb Fe Sb Nb Fe Sb Nb Fe Sb Nb Fe Sb Nb Fe Sb Nb Fe Sb Nb Fe Sb Nb Fe Sb Nb Fe Sb Nb Fe Sb Nb Fe Sb N N N N N N Sr Sr N N N N N N N N N N N N Sr Sr N N N N N N N N N N N N Sr Sr N N N N N N N N N N N N Sr Sr N N N N N N N N N N N N Sr Sr N N N N N N", "substrate_atoms": 66, "positions_from_the_learned_potential_A": [[-4.18, 0.05, 7.08], [-2.09, 1.48, 7.15], [-4.18, 3.04, 6.79], [-2.09, 2.96, 8.99], [-4.18, 4.49, 9.05], [-2.09, 0.0, 9.12], [-4.18, 0.02, 11.18], [-2.09, 1.49, 11.19], [-4.18, 2.97, 11.12], [-2.09, 2.96, 13.25], [-4.18, 4.43, 13.25], [-2.09, 5.91, 13.25], [-4.18, 0.0, 15.34], [-2.09, 1.48, 15.34], [-4.18, 2.96, 15.34], [-2.09, 2.96, 17.42], [-4.18, 4.43, 17.42], [-2.09, 0.0, 17.42], [-4.18, 0.0, 19.51], [-2.09, 1.48, 19.51], [-4.18, 2.96, 19.51], [-2.09, 2.96, 21.6], [-4.18, 4.43, 21.6], [-2.09, 0.0, 21.6], [-4.16, 0.01, 23.7], [-2.09, 1.47, 23.7], [-4.19, 2.96, 23.69], [-2.07, 2.92, 25.74], [-4.2, 4.44, 25.75], [-2.1, 5.87, 25.85], [-4.48, 5.62, 28.16], [-2.1, 1.32, 27.94], [-4.12, 2.88, 27.76], [-0.0, 0.05, 7.08], [-6.27, 1.48, 7.15], [-0.0, 3.04, 6.79], [-6.27, 2.96, 8.99], [-8.36, 4.49, 9.05], [-6.27, 0.0, 9.12], [-8.36, 0.02, 11.18], [-6.27, 1.49, 11.19], [-0.0, 2.97, 11.12], [-6.27, 2.96, 13.25], [0.0, 4.43, 13.25], [-6.27, 5.91, 13.25], [-8.36, 0.0, 15.34], [-6.27, 1.48, 15.34], [0.0, 2.96, 15.34], [-6.27, 2.96, 17.42], [-8.36, 4.43, 17.42], [-6.27, 0.0, 17.42], [0.0, 0.0, 19.51], [-6.27, 1.48, 19.51], [-8.36, 2.96, 19.51], [-6.27, 2.96, 21.6], [0.0, 4.43, 21.6], [-6.27, 0.0, 21.6], [-0.02, 5.91, 23.7], [-6.27, 1.49, 23.68], [-8.35, 2.95, 23.68], [-6.29, 2.98, 25.79], [-8.34, 4.4, 25.77], [-6.27, 0.04, 25.74], [-8.25, 5.69, 27.98], [-6.26, 1.47, 28.03], [-0.08, 2.81, 27.86], [-3.66, 0.7, 49.2], [-7.9, 0.28, 49.21], [-4.22, 5.67, 48.81], [-0.07, 1.25, 48.83], [-4.77, 4.69, 48.41], [-0.58, 2.24, 48.44], [-3.14, 2.72, 47.68], [-7.32, 4.19, 47.66], [-5.74, 2.09, 47.21], [-1.55, 4.8, 47.15], [-6.3, 1.24, 46.63], [-2.05, 5.7, 46.6], [-6.9, 0.39, 46.08], [-2.59, 0.68, 46.07], [-7.72, 3.57, 45.12], [-3.62, 3.33, 45.15], [-8.25, 2.76, 44.47], [-4.21, 4.17, 44.58], [-0.38, 1.97, 43.76], [-4.77, 5.0, 43.97], [-7.29, 5.68, 43.52], [-3.09, 1.27, 43.56], [-1.66, 4.99, 43.33], [-5.63, 1.96, 43.11], [-2.0, 4.23, 42.51], [-6.23, 2.76, 42.5], [-2.38, 3.44, 41.74], [-6.86, 3.57, 41.92], [-3.81, 0.56, 41.19], [-7.69, 0.43, 41.0], [-4.18, 5.68, 40.41], [-8.33, 1.24, 40.42], [-4.54, 4.92, 39.59], [-0.57, 2.04, 39.81], [-3.1, 2.73, 39.35], [-7.26, 4.23, 39.39], [-5.82, 2.04, 39.16], [-1.43, 4.91, 38.94], [-6.17, 1.28, 38.34], [-2.03, 5.72, 38.33], [-6.54, 0.49, 37.57], [-2.66, 0.62, 37.75], [-7.98, 3.51, 37.02], [-3.5, 3.39, 36.83], [-8.35, 2.72, 36.25], [-4.14, 4.19, 36.25], [-0.34, 1.97, 35.42], [-4.74, 5.0, 35.64], [-7.26, 5.68, 35.19], [-3.06, 1.27, 35.23], [-1.46, 5.07, 34.67], [-5.6, 1.86, 34.65], [-2.01, 4.2, 34.11], [-6.12, 2.76, 34.1], [-2.58, 3.33, 33.58], [-6.66, 3.65, 33.58], [-3.48, 0.56, 32.6], [-7.69, 0.47, 32.56], [-3.99, 5.6, 32.03], [-8.2, 1.37, 32.02], [-4.48, 4.72, 31.43], [-0.34, 2.28, 31.47], [-2.92, 2.59, 31.09], [-7.02, 4.37, 31.12], [-5.68, 2.1, 30.75], [-1.44, 4.89, 30.65], [-5.98, 1.94, 29.66], [-0.89, 5.2, 29.7], [-6.4, 5.56, 28.78], [-3.16, 0.6, 29.16]], "relaxed_positions_A": [[-4.18, 0.05, 7.08], [-2.09, 1.48, 7.15], [-4.18, 3.04, 6.79], [-2.09, 2.96, 8.99], [-4.18, 4.49, 9.05], [-2.09, 0.0, 9.12], [-4.18, 0.02, 11.18], [-2.09, 1.49, 11.19], [-4.18, 2.97, 11.12], [-2.09, 2.96, 13.25], [-4.18, 4.43, 13.25], [-2.09, 5.91, 13.25], [-4.18, 0.0, 15.34], [-2.09, 1.48, 15.34], [-4.18, 2.96, 15.34], [-2.09, 2.96, 17.42], [-4.18, 4.43, 17.42], [-2.09, 0.0, 17.42], [-4.18, 0.0, 19.51], [-2.09, 1.48, 19.51], [-4.18, 2.96, 19.51], [-2.09, 2.96, 21.6], [-4.18, 4.43, 21.6], [-2.09, 0.0, 21.6], [-4.17, -0.0, 23.7], [-2.08, 1.46, 23.73], [-4.18, 2.95, 23.69], [-2.08, 2.89, 25.76], [-4.2, 4.42, 25.75], [-2.11, 5.85, 25.84], [-4.52, 5.58, 28.19], [-2.06, 1.26, 27.97], [-4.13, 2.85, 27.74], [-0.0, 0.05, 7.08], [-6.27, 1.48, 7.15], [-0.0, 3.04, 6.79], [-6.27, 2.96, 8.99], [-8.36, 4.49, 9.05], [-6.27, 0.0, 9.12], [-8.36, 0.02, 11.18], [-6.27, 1.49, 11.19], [-0.0, 2.97, 11.12], [-6.27, 2.96, 13.25], [0.0, 4.43, 13.25], [-6.27, 5.91, 13.25], [-8.36, 0.0, 15.34], [-6.27, 1.48, 15.34], [0.0, 2.96, 15.34], [-6.27, 2.96, 17.42], [-8.36, 4.43, 17.42], [-6.27, 0.0, 17.42], [0.0, 0.0, 19.51], [-6.27, 1.48, 19.51], [-8.36, 2.96, 19.51], [-6.27, 2.96, 21.6], [0.0, 4.43, 21.6], [-6.27, 0.0, 21.6], [-0.01, 5.9, 23.7], [-6.27, 1.48, 23.7], [-8.35, 2.94, 23.68], [-6.29, 3.0, 25.79], [-8.34, 4.4, 25.78], [-6.26, 0.05, 25.76], [-8.29, 5.69, 28.0], [-6.29, 1.47, 28.05], [-0.07, 2.83, 27.84], [-3.63, 0.71, 49.13], [-7.86, 0.3, 49.14], [-4.18, 5.68, 48.74], [-0.03, 1.26, 48.76], [-4.73, 4.71, 48.34], [-0.55, 2.25, 48.37], [-3.1, 2.74, 47.61], [-7.29, 4.21, 47.59], [-5.7, 2.1, 47.14], [-1.51, 4.82, 47.08], [-6.27, 1.25, 46.57], [-2.02, 5.71, 46.53], [-6.86, 0.41, 46.01], [-2.55, 0.7, 46.0], [-7.68, 3.59, 45.05], [-3.59, 3.35, 45.09], [-8.21, 2.77, 44.4], [-4.17, 4.18, 44.52], [-0.34, 1.98, 43.69], [-4.73, 5.01, 43.91], [-7.26, 5.7, 43.45], [-3.06, 1.29, 43.49], [-1.62, 5.01, 43.26], [-5.59, 1.97, 43.04], [-1.97, 4.25, 42.44], [-6.19, 2.78, 42.43], [-2.34, 3.46, 41.67], [-6.82, 3.58, 41.85], [-3.78, 0.57, 41.12], [-7.66, 0.45, 40.93], [-4.15, 5.69, 40.34], [-8.3, 1.25, 40.35], [-4.5, 4.94, 39.52], [-0.54, 2.05, 39.74], [-3.06, 2.74, 39.29], [-7.22, 4.24, 39.33], [-5.79, 2.05, 39.1], [-1.39, 4.92, 38.87], [-6.13, 1.29, 38.28], [-1.99, 5.73, 38.26], [-6.5, 0.5, 37.5], [-2.63, 0.63, 37.69], [-7.94, 3.53, 36.95], [-3.46, 3.4, 36.76], [-8.31, 2.73, 36.18], [-4.1, 4.21, 36.18], [-0.31, 1.98, 35.35], [-4.7, 5.01, 35.57], [-7.22, 5.7, 35.12], [-3.03, 1.29, 35.16], [-1.42, 5.08, 34.7], [-5.55, 1.89, 34.62], [-1.96, 4.22, 34.12], [-6.11, 2.76, 34.08], [-2.53, 3.36, 33.56], [-6.7, 3.63, 33.56], [-3.43, 0.6, 32.62], [-7.71, 0.47, 32.58], [-4.0, 5.62, 32.11], [-8.24, 1.36, 32.03], [-4.54, 4.74, 31.58], [-0.39, 2.24, 31.46], [-2.95, 2.64, 31.03], [-7.06, 4.36, 31.03], [-5.69, 2.08, 30.78], [-1.5, 4.95, 30.67], [-6.0, 1.93, 29.68], [-0.91, 5.24, 29.72], [-6.4, 5.52, 28.8], [-3.19, 0.61, 29.15]], "largest_force_eV_per_A": 0.023}, "notes_on_the_results": {"warnings": ["The slab of NbFeSb carries a field, by which its levels are put 0.23 eV lower at the interface than in its middle. The values are less sure for that.", "Alone, the slab of NbFeSb has states deep in its gap, as a face that isn't fully reconstructed does. Its bare levels, the dipole and the work may therefore be far from a real surface's, and so may the line-up where the crystals hardly bond.", "Alone, the slab of SrN₆ has states deep in its gap, as a face that isn't fully reconstructed does. Its bare levels, the dipole and the work may therefore be far from a real surface's, and so may the line-up where the crystals hardly bond.", "The joined cell has next to no gap in r²SCAN, so the offsets depend on how the states there are filled.", "The crystals have begun to react or mix, and the values include that. These atoms have lost at least half of their shortest bonds to their own crystal, and are bonded to the other: 1 N of SrN₆ (from N to Nb) and 1 N of SrN₆ (from N to Fe).", "Alone, the slab of SrN₆ has rearranged, moving an atom of N by 2.9 Å. Its bare levels are that slab's, and the work is measured against it.", "In the joined cell, through much of the slab of SrN₆, some distances between neighbours have changed by about 0.3 Å beyond any strain, so it may no longer have the structure that is named."]}, "run_times": ["structure search with the learned potential PET-MAD and D3 (136 atoms): 504 s on 16 vCPUs (AMD EPYC).", "r²SCAN+rVV10 potentials and edges of a bulk crystal in our DFT code, 2 runs (3 to 14 atoms): 3 to 7 s each on 16 vCPUs (AMD EPYC).", "HSE06 band edges of a bulk crystal in our DFT code, 2 runs (3 to 14 atoms): 11 to 13 s each on 16 vCPUs (AMD EPYC).", "r²SCAN+rVV10 relaxation of a slab in our DFT code, 4 runs (66 to 136 atoms): 255 to 981 s each on 16 vCPUs (Intel Xeon).", "r²SCAN+rVV10 single point of a slab in our DFT code, 3 runs (66 to 136 atoms): 59 to 299 s each on 16 vCPUs (Intel Xeon)."]}